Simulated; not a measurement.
{"formula": "Mg4HfPt15", "space_group": "P4/mmm", "property": "orbital make-up of the electronic states", "method": {"name": "r²SCAN, with Löwdin's projections of the states", "program": "our DFT code", "known_error": "In our tests on 61 crystals, our DFT code and VASP agreed within 0.05 eV on a centre and 1 point on a share nine times in ten, but another choice of orbitals often changes a share by 10 to 60% of itself, and typically moves a centre by 0.1 eV, or by 0.3 for an early metal's d and 0.7 for a metal's p."}, "notes": ["Our DFT code projects the states on free atoms' orbitals, made orthogonal by Löwdin's method, and our own script averages over energy, so counts and shares are approximate.", "A shell's centre is the mean energy of the middle 80% of its filled states, over all its element's atoms, and its marks are the means around their 10% and 90% points. Its count includes its share of the bonds, so a formally empty shell has one too.", "Energies are from the Fermi level, and states are counted down to −12 eV, or −17 for Hf 5d. A shell may have gaps between its marks, so its centre is a mean and needn't be a level. Weight in a distant band can pull a mark far out, and the centre too.", "Densities of states are of both spins, and are converged to about 5%, except beside narrow peaks and in dips. Those at the Fermi level are averaged over about 0.1 eV, so beside a steep edge they take in its tail.", "The rest of the states lies in shells that aren't named, such as most elements' outer s, or in no orbital, as between the atoms. Most metals' empty p shells aren't projected on, so their neighbours' counts and shares take in part of that weight.", "These states are calculated without spin–orbit coupling, which would split Hf 5d and Pt 5d."], "structure": {"cell": {"a": 3.948, "c": 19.674}, "sites": [["Mg", "2g", 0, 0, 0.2032], ["Mg", "2g", 0, 0, 0.4004], ["Hf", "1a", 0, 0, 0], ["Pt", "1c", 0.5, 0.5, 0], ["Pt", "2e", 0, 0.5, 0.5], ["Pt", "2h", 0.5, 0.5, 0.2019], ["Pt", "2h", 0.5, 0.5, 0.4009], ["Pt", "4i", 0, 0.5, 0.1018], ["Pt", "4i", 0, 0.5, 0.3015]], "relaxed_in": "r²SCAN", "starting_structure": "a guess, made by putting other elements into another crystal's structure, and relaxing or resizing it with learned potentials"}, "values": {"filled_shells": {"Hf 5d": {"electrons_per_atom": 3.0, "centre_eV": -3.8, "lower_mark_eV": -6.4, "upper_mark_eV": -0.8}, "Pt 5d": {"electrons_per_atom": 9.0, "centre_eV": -3.36, "lower_mark_eV": -5.7, "upper_mark_eV": -1.1}}, "states_at_the_fermi_level_per_eV_per_atom": 0.81, "mean_states_per_eV_per_atom_in_ranges_from_the_fermi_level": {"−1.5 to 0 eV": 0.83, "−0.3 to 0 eV": 0.78, "0 to 0.3 eV": 0.72, "0 to 1.5 eV": 0.28}, "shares_at_the_fermi_level_percent": {"Pt 5d": 78, "Hf 5d": 2, "the rest": 20}, "states_at_the_fermi_level_per_eV_per_atom_of_its_element": {"Hf 5d": 0.27, "Pt 5d": 0.85}}, "ground_state": {"method": "r²SCAN", "program": "our DFT code", "energy_above_hull_meV_per_atom": 4, "magnetic_order": "none"}, "notes_on_the_results": {"notes": ["Within 1.5 eV of the Fermi level the density of states, per eV and atom and averaged over about 0.1 eV, is highest (1.51) at the lower end of that range. Within 1.5 eV of the Fermi level it is lowest (0.080) at +1.10 eV."]}, "run_times": {"this_property": ["Our DFT code, r²SCAN single point with density of states (20 atoms, 243 k-points, 1,156-point k-mesh for the density of states): 69 s on 16 vCPUs (Intel Xeon)."]}}